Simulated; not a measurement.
{"formula": "Ba3AgBi6Se13", "space_group": "P2_1/m", "property": "orbital make-up of the electronic states", "method": {"name": "r²SCAN+rVV10, with Löwdin's projections of the states", "program": "our DFT code", "known_error": "In our tests on 61 crystals, our DFT code and VASP agreed within 0.05 eV on a centre and 1 point on a share nine times in ten, but another choice of orbitals often changes a share by 10 to 60% of itself, and typically moves a centre by 0.1 eV, or by 0.3 for an early metal's d and 0.7 for a metal's p."}, "notes": ["Our DFT code projects the states on free atoms' orbitals, made orthogonal by Löwdin's method, and our own script averages over energy, so counts and shares are approximate.", "A shell's centre is the mean energy of the middle 80% of its filled states, over all its element's atoms, and its marks are the means around their 10% and 90% points. Its count includes its share of the bonds, so a formally empty shell has one too.", "Energies are from the Fermi level, and states are counted down to −12 eV, or −17 for Ba 5p, Bi 6s, Bi 6p and Se 4p. A shell may have gaps between its marks, so its centre is a mean and needn't be a level. Weight in a distant band can pull a mark far out, and the centre too.", "Densities of states are of both spins, and are converged to about 5%, except beside narrow peaks and in dips. Those at the Fermi level are averaged over about 0.1 eV, so beside a steep edge they take in its tail.", "The rest of the states lies in shells that aren't named, such as most elements' outer s, or in no orbital, as between the atoms. Most metals' empty p shells aren't projected on, so their neighbours' counts and shares take in part of that weight.", "The empty d shell of Ba is projected on for the shares, and not for the counts.", "The d shell of Ba is wide enough to take in part of the neighbours' states, so its weight at the Fermi level can be too high.", "These states are calculated without spin–orbit coupling, which would split Ba 5p, Bi 6p and Se 4p."], "caution": "The crystal's structure or ground state is in some doubt; see the notes after the results.", "structure": {"cell": {"a": 17.095, "b": 4.235, "c": 18.552, "beta": 90.75}, "sites": [["Ag", "2e", 0.0139, 0.25, 0.2502], ["Ba", "2e", 0.2584, 0.25, 0.3237], ["Ba", "2e", 0.4828, 0.25, 0.1577], ["Ba", "2e", 0.7581, 0.25, 0.2364], ["Bi", "2e", 0.0755, 0.25, 0.9219], ["Bi", "2e", 0.0963, 0.25, 0.524], ["Bi", "2e", 0.3238, 0.25, 0.9751], ["Bi", "2e", 0.5093, 0.25, 0.6172], ["Bi", "2e", 0.691, 0.25, 0.4569], ["Bi", "2e", 0.8321, 0.25, 0.8809], ["Se", "2e", 0.043, 0.25, 0.0845], ["Se", "2e", 0.086, 0.25, 0.7712], ["Se", "2e", 0.2326, 0.25, 0.6252], ["Se", "2e", 0.2741, 0.25, 0.1425], ["Se", "2e", 0.369, 0.25, 0.835], ["Se", "2e", 0.3939, 0.25, 0.4642], ["Se", "2e", 0.5753, 0.25, 0.9854], ["Se", "2e", 0.58, 0.25, 0.3245], ["Se", "2e", 0.6081, 0.25, 0.7325], ["Se", "2e", 0.8069, 0.25, 0.06], ["Se", "2e", 0.8133, 0.25, 0.5577], ["Se", "2e", 0.8836, 0.25, 0.7412], ["Se", "2e", 0.9848, 0.25, 0.4041]], "relaxed_in": "r²SCAN+rVV10", "starting_structure": "a guess, made by putting other elements into another crystal's structure, and relaxing or resizing it with learned potentials"}, "values": {"filled_shells": {"Ag 4d": {"electrons_per_atom": 9.7, "centre_eV": -3.66, "lower_mark_eV": -4.5, "upper_mark_eV": -2.1}, "Ba 5p": {"electrons_per_atom": 6.0, "centre_eV": -12.68, "lower_mark_eV": -13.4, "upper_mark_eV": -11.9}, "Bi 6s": {"electrons_per_atom": 2.0, "centre_eV": -10.27, "lower_mark_eV": -13.5, "upper_mark_eV": -3.8}, "Bi 6p": {"electrons_per_atom": 2.3, "centre_eV": null, "lower_mark_eV": null, "upper_mark_eV": -1.7}, "Se 4p": {"electrons_per_atom": 4.8, "centre_eV": -2.1, "lower_mark_eV": -4.5, "upper_mark_eV": -0.6}}, "states_at_the_fermi_level_per_eV_per_atom": 0.23, "mean_states_per_eV_per_atom_in_ranges_from_the_fermi_level": {"−1.5 to 0 eV": 0.8, "−0.3 to 0 eV": 0.44, "0 to 0.3 eV": 0.14, "0 to 1.5 eV": 0.051}, "shares_at_the_fermi_level_percent": {"Se 4p": 75, "Ag 4d": 11, "Ba 5d": 4, "Bi 6s": 3, "Bi 6p": 2, "the rest": 4}, "states_at_the_fermi_level_per_eV_per_atom_of_its_element": {"Ag 4d": 0.6, "Ba 5d": 0.072, "Bi 6s": 0.029, "Bi 6p": 0.02, "Se 4p": 0.3}}, "ground_state": {"method": "r²SCAN+rVV10", "program": "our DFT code", "energy_above_hull_meV_per_atom": 20, "magnetic_order": "ferromagnetic", "kind_of_order_is_decided_in_this_method": false}, "notes_on_the_results": {"notes": ["Part of Bi 6p lies far down, among the s bands, which pull its lower mark down to −10.9 eV, and can pull its centre too, which comes out at −3.87 eV, so neither is given as a value.", "Within 1.5 eV of the Fermi level the density of states, per eV and atom and averaged over about 0.1 eV, is highest (1.18) at −1.45 eV. Unaveraged, it is under 0.002, as in a gap or a very light band, from about +0.35 to +0.80 eV.", "The remaining notes are on the crystal's structure and ground state.", "The magnetic order is undecided, since the lowest states are too close to rank with confidence. DFT often gives a metal weak moments that the real one lacks, so this one's may not be real.", "Spin–orbit coupling takes the ground state's density of states at the Fermi level from 0.23 to 0.28 per eV per atom."]}, "run_times": {"this_property": ["Our DFT code, r²SCAN+rVV10 single point with density of states, 2 runs (46 atoms, 81 k-points, 256-point k-mesh for the density of states, spin-polarised): 51 to 56 min each on 16 vCPUs (Intel Xeon).", "Of these, the runs added for the analysis of the shells (methods run: r²SCAN+rVV10) used 14 vCPU-hours.", "Of these, the runs added for the analysis of the Fermi level (methods run: r²SCAN+rVV10) used 15 vCPU-hours.", "A calculation may also rest on runs that weren't added for it."]}}